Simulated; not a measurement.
{"formula": "Li3YBr6", "space_group": "C2", "property": "Bader charges", "method": {"name": "r²SCAN+rVV10, with Bader's analysis of the density", "program": "our DFT code", "known_error": "In our tests on over 100 crystals, our DFT code's and VASP's mean charges of an element differed by 0.01 e in the median, and by about 0.3 e at most, in perchlorates, where our DFT code's match a calculation with all the electrons."}, "notes": ["A Bader charge is not an oxidation state: in a salt it's usually smaller, and in an alloy it also counts how the atoms share the space.", "Our own script averages the atoms' charges, and gives any maximum of the density on a bond between two like atoms of a non-metal or metalloid to those atoms.", "The remaining notes are on the crystal's structure and ground state.", "The gap of a halide in r²SCAN+rVV10 is typically 25 to 35% too narrow, by our tests."], "structure": {"cell": {"a": 6.816, "b": 11.812, "c": 6.762, "beta": 109.89}, "sites": [["Li", "2a", 0, 0, 0], ["Li", "2a", 0, 0.3388, 0], ["Li", "2b", 0, 0.5043, 0.5], ["Y", "2a", 0, 0.6692, 0], ["Br", "4c", 0.2425, 0.4991, 0.2527], ["Br", "4c", 0.2447, 0.1624, 0.2453], ["Br", "4c", 0.2462, 0.3394, 0.7599]], "relaxed_in": "r²SCAN+rVV10", "starting_structure": "a guess, made by putting other elements into another crystal's structure, and relaxing or resizing it with learned potentials"}, "values": {"mean_charges_e": {"Li": 0.91, "Y": 2.09, "Br": -0.8}, "mean_basin_volumes_Å3": {"Li": 3.9, "Y": 14.5, "Br": 38.1}}, "ground_state": {"method": "r²SCAN+rVV10", "program": "our DFT code", "energy_above_hull_meV_per_atom": 3, "magnetic_order": "none"}, "run_times": {"this_property": ["Our DFT code, r²SCAN+rVV10 single point with Bader charges (10 atoms, 180 k-points): 12 s on 16 vCPUs (Intel Xeon)."]}}